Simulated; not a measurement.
{"formula": "FrCl3", "space_group": "Pnma", "property": "band gap", "method": {"name": "HSE06, without phonons or spin–orbit coupling, but for the values that name the coupling", "program": "dft", "known_error": "In our tests on 150 semiconductors to which it gave 1 to 4 eV, HSE06 missed the measured gap by 0.3 eV on average, and was up to about 1 eV too narrow in ionic ones."}, "notes": ["HSE06's band edges were sought on its k-mesh, at points where the ground state's bands lie at or near their edges, and where its own levels pointed to a narrower gap. So a place that symmetry doesn't fix is usually taken from those bands, and is only rough.", "The change that spin–orbit coupling makes to the gap is from HSE06 made self-consistent with it.", "Coordinates of k are in the reciprocal axes of the conventional cell.", "The remaining notes are on the crystal's structure and ground state.", "Nearly all the compounds of Fr from which the hull is built are copies of like elements' compounds, so a missing competing phase is likelier than usual.", "DFT overbinds the Cl₃⁻ ion. In our test of the free ion, Cl⁻ and Cl₂ bind by 1.07 eV in CCSD(T), but by 1.50 in r²SCAN and 1.29 in HSE06. So a crystal that holds it can seem more stable than it is, by about that difference for each ion. In our tests on three salts of Br₃⁻ and I₃⁻, which are measured from the solid halogens, r²SCAN and HSE06 differed by under 0.1 eV, against 0.6 to 0.7 for those of F₃⁻."], "values": {"band_gap_eV": 3.81, "gap_type": "indirect", "valence_top_at": "Γ", "conduction_bottom_at": "near k = (0, 0, 0.42)", "least_direct_gap_eV": 3.86, "least_direct_gap_at": "Γ", "band_gap_with_spin_orbit_eV": 3.77, "least_direct_gap_with_spin_orbit_eV": 3.81}, "structure": {"cell": {"a": 8.868, "b": 6.401, "c": 9.634}, "sites": [["Fr", "4c", 0.1966, 0.25, 0.0531], ["Cl", "4c", 0.1067, 0.25, 0.5794], ["Cl", "4c", 0.2983, 0.25, 0.3998], ["Cl", "4c", 0.4399, 0.25, 0.7508]], "relaxed_in": "r²SCAN+rVV10", "starting_structure": "a guess, made by putting other elements into another crystal's structure, with its cell estimated from like compounds, by learned potentials and a fit to DFT's volumes"}, "ground_state": {"method": "r²SCAN+rVV10", "program": "dft", "energy_above_hull_meV_per_atom": 0, "band_gap_eV": 2.78, "band_gap_with_spin_orbit_eV": 2.75, "magnetic_order": "none"}, "notes_on_the_results": {"notes": ["At their nearest, the two edges' k-points lie 0.27 Å⁻¹ apart."]}, "run_times": {"this_property": ["HSE06 single point with band energies, 2 runs (16 atoms): 13 s (8 k-points, bands at 1 k-point) and 29 s (24 k-points, bands at 5 k-points) on 32 vCPUs (Intel Xeon).", "HSE06+SOC single point with band energies (16 atoms, 8 k-points, bands at 1 k-point): 14 min on 32 vCPUs (Intel Xeon).", "Together these used 7.8 vCPU-hours."]}}